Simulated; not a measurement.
{"material": "Fm-3m SrS(100) on P6₃/mmc BN(0001)", "family": "junctions of semiconductors and insulators", "design": {"substrate": "BN", "film": "SrS", "fit": 1}, "method": "One abrupt interface between two stoichiometric slabs in vacuum, at 0 K, with the film strained to the substrate. Indices are on the axes of each space group's standard setting. Each crystal was relaxed beforehand in r²SCAN+rVV10 in VASP. The learned potential PET-MAD ranked its faces and endings, and with D3 chose the arrangement, and but for magnetic metals and some other magnets set the film's thinning and inner displacements and each slab's far face, which DFT holds as they are. r²SCAN+rVV10 in our DFT code (PAW, 480 eV, dipole correction) relaxed up to 6 Å on each side of the interface, and the same atoms of each slab alone, for up to three pairs of endings. The values are those of the pair with the highest work of separation less the cost of its two cuts, which is the potential's less what the bare slabs gain in DFT. Band edges are those of the unstrained bulk crystals in HSE06, plus any spin–orbit shift from r²SCAN in VASP, lined up by the atoms' potentials in each slab's middle, and followed to the interface along any field there.", "check_against_measurements": {"summary": "The valence offsets were compared with published measurements on 103 pairs, whatever face was measured, and the conduction offsets on 40, many of them derived from measured gaps. They were 0.91 and 0.93 eV off (root mean square). Half of the valence offsets were within 0.38 eV, but 19 missed by over 1 eV, and the worst by 3.9 eV. Sorted afterwards, those with a face that is said to be made neutral by a partly filled plane, or with a warning of a field, did no better than predicting no change, and those with a gap of over 6 eV were about 1.2 eV off. The work and the dipole are unchecked. About a fifth of the library was added after this comparison: most of its magnets, ordered alloys and semimetals, every crystal of over 24 atoms, and those with Pr, Nd or a noble gas.", "properties": {"valence offset": {"bar": "missed, with a mean error in a change of 0.92 eV, against a bar of 0.35 and 1.76 for predicting no change", "least_change_taken_as_resolved": "0.95 eV"}, "conduction offset": {"bar": "missed, with a mean error in a change of 0.70 eV, against a bar of 0.35 and 1.42 for predicting no change", "least_change_taken_as_resolved": "0.95 eV"}}}, "known_limit": "Our DFT code often warns that a k-mesh, which is shifted off Γ, lacks the crystal's symmetry. For 107 bulk crystals with that warning, the HSE06 gaps were within 0.1 eV of VASP's. Its effect on the slabs is untested.", "warnings": ["Nothing tests how far the two crystals would react in time, or whether this interface could be grown. Other faces, endings or oxygen contents can give very different values."], "substrate": {"formula": "BN", "space_group": "P6_3/mmc", "lattice_lengths_A": [2.502, 2.502, 6.471], "face": "(0001)", "cells_in_the_ending": 1, "outer_planes_before_relaxing": "BN, BN at 3.2 Å", "on_the_relaxed_bare_face": "each element's outermost atom lies at a depth of 0.0 Å for B and 0.0 Å for N", "hse06_gap_eV": 5.52, "r2scan_rvv10_gap_without_spin_orbit_coupling_eV": 4.72, "spin_orbit_coupling_included": false, "bare_ionisation_energy_eV": 6.58, "bare_electron_affinity_eV": 1.07}, "film": {"formula": "SrS", "space_group": "Fm-3m", "lattice_lengths_A": [6.025, 6.025, 6.025], "face": "(100)", "cells_in_the_ending": 1, "outer_planes_before_relaxing": "SrS, SrS at 3.0 Å", "on_the_relaxed_bare_face": "each element's outermost atom lies at a depth of 0.0 Å for S and 0.0 Å for Sr", "note": "The lattice lengths are the unstrained crystal's, and the bare levels the strained film's.", "hse06_gap_eV": 3.42, "r2scan_rvv10_gap_without_spin_orbit_coupling_eV": 2.86, "spin_orbit_coupling_included": true, "bare_ionisation_energy_eV": 5.12, "bare_electron_affinity_eV": 1.7}, "fit": "3 cells of SrS(100) on 10 of BN(0001), with [011] along [1-100], in 54.2 Å² and 156 atoms; the film is strained by +1.7% and −2.1% in the plane and +0.3% along its normal", "values": {"valence_offset_eV": 1.72, "conduction_offset_eV": -0.38, "work_of_separation_J_per_m2": 0.33, "shortest_distance_across_A": 3.41, "interface_dipole_eV": 0.26, "alignment": "straddling (type I), with the lower conduction edge in SrS and the higher valence edge in SrS"}, "standard_errors": {}, "definitions": {"valence_offset_eV": "The film's valence edge less the substrate's.", "conduction_offset_eV": "The film's conduction edge less the substrate's.", "work_of_separation_J_per_m2": "The energy to part the interface into two relaxed slabs, with the film still strained.", "shortest_distance_across_A": "The shortest distance between an atom of the substrate and one of the film.", "interface_dipole_eV": "How far joining raises the film's levels against the substrate's, from where a common vacuum level puts them."}, "search": ["the learned potential PET-MAD, with D3's dispersion, relaxed 32 placings, and has a work of separation of 0.26 J/m² for this one", "BN ends, before relaxing and in one cell of its face, in BN, BN at 3.2 Å", "SrS ends, before relaxing and in one cell of its face, in SrS, SrS at 3.0 Å"], "other_endings": [], "bonding": "shortest distance across 3.41 Å (Sr–N, the film's atom first); contacts within 1.17 times their covalent radii and 0.7 Å of both atoms' shortest: none", "structure": {"cell_A": [[0.0, 4.334, 0.0], [-12.511, 0.0, 0.0], [0.0, 0.0, 50.4]], "symbols": "B N B N B N B N B N B N B N B N B N B N B N B N B N B N B N B N B N B N B N B N B N B N B N B N B N B N B N B N B N B N B N B N B N B N B N B N B N B N B N B N B N B N B N B N B N B N B N B N B N B N B N B N B N B N B N B N B N B N B N B N Sr S Sr S Sr S Sr S Sr S Sr S Sr S Sr S Sr S Sr S Sr S Sr S Sr S Sr S Sr S Sr S Sr S Sr S", "substrate_atoms": 120, "positions_from_the_learned_potential_A": [[-9.99, 1.44, 7.67], [-8.74, 0.72, 7.67], [-8.77, 0.71, 10.99], [-10.02, 1.44, 10.99], [-10.01, 1.44, 14.36], [-8.76, 0.72, 14.36], [-8.76, 0.72, 17.6], [-10.01, 1.44, 17.6], [-10.01, 1.45, 20.95], [-8.76, 0.72, 20.96], [-8.77, 0.72, 24.24], [-10.01, 1.44, 24.23], [-11.24, 3.61, 7.67], [-9.99, 2.89, 7.67], [-10.02, 2.88, 10.99], [-11.27, 3.6, 10.99], [-11.26, 3.61, 14.36], [-10.01, 2.89, 14.36], [-10.01, 2.89, 17.6], [-11.26, 3.61, 17.6], [-11.26, 3.61, 20.95], [-10.01, 2.89, 20.95], [-10.01, 2.89, 24.23], [-11.27, 3.61, 24.22], [-7.49, 1.44, 7.67], [-6.24, 0.72, 7.67], [-6.27, 0.71, 10.99], [-7.52, 1.44, 10.99], [-7.51, 1.44, 14.36], [-6.26, 0.72, 14.36], [-6.26, 0.72, 17.6], [-7.51, 1.44, 17.6], [-7.5, 1.45, 20.95], [-6.25, 0.72, 20.96], [-6.26, 0.72, 24.25], [-7.51, 1.44, 24.33], [-8.74, 3.61, 7.67], [-7.49, 2.89, 7.67], [-7.52, 2.88, 10.99], [-8.77, 3.6, 10.99], [-8.76, 3.61, 14.36], [-7.51, 2.89, 14.36], [-7.51, 2.89, 17.6], [-8.76, 3.61, 17.6], [-8.76, 3.61, 20.95], [-7.5, 2.89, 20.95], [-7.51, 2.89, 24.24], [-8.76, 3.61, 24.21], [-4.99, 1.44, 7.67], [-3.74, 0.72, 7.67], [-3.76, 0.71, 10.99], [-5.01, 1.44, 10.99], [-5.0, 1.44, 14.36], [-3.75, 0.72, 14.36], [-3.75, 0.72, 17.6], [-5.0, 1.44, 17.6], [-5.0, 1.45, 20.95], [-3.75, 0.72, 20.96], [-3.76, 0.72, 24.22], [-5.01, 1.44, 24.24], [-6.24, 3.61, 7.67], [-4.99, 2.89, 7.67], [-5.01, 2.88, 10.99], [-6.27, 3.6, 10.99], [-6.26, 3.61, 14.36], [-5.0, 2.89, 14.36], [-5.0, 2.89, 17.6], [-6.26, 3.61, 17.6], [-6.25, 3.61, 20.95], [-5.0, 2.89, 20.96], [-5.01, 2.89, 24.23], [-6.26, 3.61, 24.2], [-2.49, 1.44, 7.67], [-1.23, 0.72, 7.67], [-1.26, 0.71, 10.99], [-2.51, 1.44, 10.99], [-2.5, 1.44, 14.36], [-1.25, 0.72, 14.36], [-1.25, 0.72, 17.6], [-2.5, 1.44, 17.6], [-2.5, 1.45, 20.95], [-1.25, 0.72, 20.95], [-1.26, 0.71, 24.23], [-2.51, 1.44, 24.26], [-3.74, 3.61, 7.67], [-2.49, 2.89, 7.67], [-2.51, 2.88, 10.99], [-3.76, 3.6, 10.99], [-3.75, 3.61, 14.36], [-2.5, 2.89, 14.36], [-2.5, 2.89, 17.6], [-3.75, 3.61, 17.6], [-3.75, 3.61, 20.95], [-2.5, 2.89, 20.95], [-2.5, 2.89, 24.22], [-3.76, 3.61, 24.22], [-12.49, 1.44, 7.67], [-11.24, 0.72, 7.67], [-11.27, 0.71, 10.99], [-0.01, 1.44, 10.99], [0.0, 1.44, 14.36], [-11.26, 0.72, 14.36], [-11.26, 0.72, 17.6], [0.0, 1.44, 17.6], [-12.51, 1.45, 20.95], [-11.26, 0.72, 20.96], [-11.26, 0.72, 24.23], [-0.0, 1.44, 24.28], [-1.23, 3.61, 7.67], [-12.49, 2.89, 7.67], [-0.01, 2.88, 10.99], [-1.26, 3.6, 10.99], [-1.25, 3.61, 14.36], [0.0, 2.89, 14.36], [0.0, 2.89, 17.6], [-1.25, 3.61, 17.6], [-1.25, 3.61, 20.95], [-12.51, 2.89, 20.95], [-0.01, 2.89, 24.23], [-1.25, 3.61, 24.18], [-1.4, 3.29, 42.69], [-11.83, 1.12, 42.73], [-3.49, 1.12, 39.74], [-1.41, 3.29, 39.73], [-1.41, 3.28, 36.72], [-3.5, 1.12, 36.72], [-3.5, 1.12, 33.7], [-1.41, 3.28, 33.7], [-1.41, 3.28, 30.67], [-3.5, 1.12, 30.7], [-3.49, 1.11, 27.72], [-1.41, 3.29, 27.7], [-9.75, 3.29, 42.69], [-7.66, 1.12, 42.73], [-11.83, 1.12, 39.74], [-9.75, 3.29, 39.73], [-9.75, 3.28, 36.72], [-11.84, 1.12, 36.72], [-11.84, 1.12, 33.7], [-9.75, 3.28, 33.7], [-9.75, 3.29, 30.67], [-11.84, 1.12, 30.7], [-11.84, 1.12, 27.71], [-9.75, 3.29, 27.7], [-5.58, 3.29, 42.69], [-3.49, 1.12, 42.73], [-7.66, 1.12, 39.74], [-5.58, 3.29, 39.73], [-5.58, 3.28, 36.72], [-7.67, 1.12, 36.72], [-7.67, 1.12, 33.7], [-5.58, 3.28, 33.7], [-5.58, 3.28, 30.67], [-7.67, 1.12, 30.69], [-7.66, 1.12, 27.7], [-5.58, 3.29, 27.71]], "relaxed_positions_A": [[-9.99, 1.44, 7.67], [-8.74, 0.72, 7.67], [-8.77, 0.71, 10.99], [-10.02, 1.44, 10.99], [-10.01, 1.44, 14.36], [-8.76, 0.72, 14.36], [-8.76, 0.72, 17.6], [-10.01, 1.44, 17.6], [-10.01, 1.45, 20.91], [-8.76, 0.73, 20.91], [-8.77, 0.69, 24.22], [-10.02, 1.42, 24.21], [-11.24, 3.61, 7.67], [-9.99, 2.89, 7.67], [-10.02, 2.88, 10.99], [-11.27, 3.6, 10.99], [-11.26, 3.61, 14.36], [-10.01, 2.89, 14.36], [-10.01, 2.89, 17.6], [-11.26, 3.61, 17.6], [-11.26, 3.62, 20.91], [-10.01, 2.9, 20.9], [-10.02, 2.87, 24.23], [-11.27, 3.59, 24.21], [-7.49, 1.44, 7.67], [-6.24, 0.72, 7.67], [-6.27, 0.71, 10.99], [-7.52, 1.44, 10.99], [-7.51, 1.44, 14.36], [-6.26, 0.72, 14.36], [-6.26, 0.72, 17.6], [-7.51, 1.44, 17.6], [-7.5, 1.45, 20.91], [-6.25, 0.72, 20.91], [-6.26, 0.7, 24.22], [-7.52, 1.42, 24.28], [-8.74, 3.61, 7.67], [-7.49, 2.89, 7.67], [-7.52, 2.88, 10.99], [-8.77, 3.6, 10.99], [-8.76, 3.61, 14.36], [-7.51, 2.89, 14.36], [-7.51, 2.89, 17.6], [-8.76, 3.61, 17.6], [-8.76, 3.62, 20.91], [-7.51, 2.89, 20.91], [-7.51, 2.87, 24.21], [-8.77, 3.59, 24.18], [-4.99, 1.44, 7.67], [-3.74, 0.72, 7.67], [-3.76, 0.71, 10.99], [-5.01, 1.44, 10.99], [-5.0, 1.44, 14.36], [-3.75, 0.72, 14.36], [-3.75, 0.72, 17.6], [-5.0, 1.44, 17.6], [-5.0, 1.45, 20.91], [-3.75, 0.73, 20.91], [-3.76, 0.7, 24.21], [-5.01, 1.42, 24.23], [-6.24, 3.61, 7.67], [-4.99, 2.89, 7.67], [-5.01, 2.88, 10.99], [-6.27, 3.6, 10.99], [-6.26, 3.61, 14.36], [-5.0, 2.89, 14.36], [-5.0, 2.89, 17.6], [-6.26, 3.61, 17.6], [-6.25, 3.61, 20.91], [-5.0, 2.89, 20.91], [-5.02, 2.87, 24.23], [-6.27, 3.59, 24.17], [-2.49, 1.44, 7.67], [-1.23, 0.72, 7.67], [-1.26, 0.71, 10.99], [-2.51, 1.44, 10.99], [-2.5, 1.44, 14.36], [-1.25, 0.72, 14.36], [-1.25, 0.72, 17.6], [-2.5, 1.44, 17.6], [-2.5, 1.45, 20.91], [-1.25, 0.72, 20.91], [-1.26, 0.7, 24.22], [-2.51, 1.43, 24.25], [-3.74, 3.61, 7.67], [-2.49, 2.89, 7.67], [-2.51, 2.88, 10.99], [-3.76, 3.6, 10.99], [-3.75, 3.61, 14.36], [-2.5, 2.89, 14.36], [-2.5, 2.89, 17.6], [-3.75, 3.61, 17.6], [-3.75, 3.62, 20.91], [-2.5, 2.89, 20.91], [-2.51, 2.87, 24.22], [-3.76, 3.59, 24.22], [-12.49, 1.44, 7.67], [-11.24, 0.72, 7.67], [-11.27, 0.71, 10.99], [-0.01, 1.44, 10.99], [0.0, 1.44, 14.36], [-11.26, 0.72, 14.36], [-11.26, 0.72, 17.6], [0.0, 1.44, 17.6], [-12.51, 1.45, 20.91], [-11.26, 0.73, 20.91], [-11.27, 0.7, 24.21], [-0.01, 1.43, 24.26], [-1.23, 3.61, 7.67], [-12.49, 2.89, 7.67], [-0.01, 2.88, 10.99], [-1.26, 3.6, 10.99], [-1.25, 3.61, 14.36], [0.0, 2.89, 14.36], [0.0, 2.89, 17.6], [-1.25, 3.61, 17.6], [-1.25, 3.61, 20.91], [-12.51, 2.89, 20.91], [-0.01, 2.87, 24.22], [-1.26, 3.59, 24.16], [-1.41, 3.32, 42.62], [-11.84, 1.15, 42.66], [-3.5, 1.15, 39.68], [-1.41, 3.32, 39.66], [-1.42, 3.32, 36.66], [-3.5, 1.15, 36.66], [-3.5, 1.15, 33.63], [-1.42, 3.32, 33.63], [-1.42, 3.32, 30.62], [-3.5, 1.15, 30.62], [-3.5, 1.16, 27.66], [-1.42, 3.32, 27.62], [-9.75, 3.32, 42.62], [-7.67, 1.15, 42.66], [-11.84, 1.15, 39.68], [-9.75, 3.32, 39.66], [-9.76, 3.32, 36.66], [-11.84, 1.15, 36.66], [-11.84, 1.15, 33.63], [-9.76, 3.32, 33.63], [-9.76, 3.32, 30.62], [-11.84, 1.15, 30.63], [-11.84, 1.16, 27.66], [-9.76, 3.32, 27.63], [-5.58, 3.32, 42.62], [-3.5, 1.15, 42.66], [-7.67, 1.15, 39.68], [-5.58, 3.32, 39.66], [-5.59, 3.32, 36.66], [-7.67, 1.15, 36.66], [-7.67, 1.15, 33.63], [-5.59, 3.32, 33.63], [-5.59, 3.32, 30.62], [-7.67, 1.15, 30.63], [-7.67, 1.16, 27.67], [-5.59, 3.32, 27.63]], "largest_force_eV_per_A": 0.078}, "run_times": ["structure search with the learned potential PET-MAD and D3 (156 atoms): 447 s on 16 vCPUs (AMD EPYC).", "r²SCAN+rVV10 potentials and edges of a bulk crystal in our DFT code, 2 runs (2 to 4 atoms): 3 to 4 s each on 16 vCPUs (AMD EPYC).", "HSE06 band edges of a bulk crystal in our DFT code, 2 runs (2 to 4 atoms): 4 s each on 16 vCPUs (AMD EPYC).", "r²SCAN+rVV10 relaxation of a slab in our DFT code, 3 runs (36 to 156 atoms): 28 to 264 s each on 16 vCPUs (AMD EPYC, Intel Xeon).", "r²SCAN+rVV10 single point of a slab in our DFT code, 3 runs (36 to 156 atoms): 18 to 110 s each on 16 vCPUs (AMD EPYC)."]}